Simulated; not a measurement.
{"property": "wetting of a surface by a metal: the energies of its first pseudomorphic layers", "metal": "Pt", "substrate": "Ta(110)", "series": ["Whole layers on Ta(110), by the metal", "Whole layers of Pt, by the substrate"], "slab": "The slab was cut from the bulk crystal, and its lowest 2 atoms are held. Its cell has 8 atoms.", "method": "Plane-wave PAW DFT, with a dipole correction, a 17×15 k-mesh and 0.15 eV of Gaussian smearing, from which the energies are extrapolated to none. r²SCAN+rVV10 (cutoff 570 eV) chose the structures. PBEsol (420 eV), rev-vdW-DF2 (420 eV) and RPBE (420 eV) relaxed those again wherever they give a value, with no wider search. Each of these has its own lattice constant. In the DFT code each final energy had a search for lower electronic states with collinear spins, which doesn't try every magnetic order. There is no spin–orbit, zero-point or thermal term, and no vibrations were calculated. The free atom is in each method's lowest state, which needn't be the real atom's.", "search": "Each layer has one atom in the face's smallest cell. It was relaxed from each deep hollow of the best stack so far. Each method then relaxed the best again from a shifted start with no symmetry, while the other places may be saddles. The buried layer began as the first, with its atom and the substrate's top one swapped. The face's smallest cell allows nothing with a longer period, such as a slightly denser or looser layer, a dislocation, a ripple, or an alloy or antiferromagnetic order within a layer, any of which could lie lower. The clean face is unreconstructed too, which favours wetting where the real one reconstructs.", "definitions": "A layer's energy is the best stack's with it less the best without it, for each atom, over the unstrained bulk metal. If the first is negative, a whole layer is lower than large islands on this bare surface, so the metal wets it in equilibrium. If it's positive, this pseudomorphic layer alone doesn't wet.", "known_errors": "This method missed our own mark against measurements. In r²SCAN+rVV10 the first layer's sign gave the observed growth in 29 of 35 pairs, and wrongly said 'wets' in 1 and 'does not wet' in 5, while guessing that metals alone are wetted gets 29. Most of the latter misses are cobalt's. Real growth needn't be in equilibrium, and no nitride or carbide was among those pairs. On twelve of their own faces, metals' layers, which should be zero, were within 0.04 eV of it (about 1% of their cohesive energies). The smallest cell can hold a layer that isn't stable. Growing a stack layer by layer can miss a lower one. ", "doubts": ["Some of these results are doubtful; see the notes after them."], "layers'_energies_over_the_bulk_metal_eV": {"layer 1": {"r²SCAN+rVV10": -1.32, "PBEsol": -1.21, "rev-vdW-DF2": -1.24, "RPBE": -1.35}, "layer 2": {"r²SCAN+rVV10": 0.4, "PBEsol": 0.4, "rev-vdW-DF2": 0.36, "RPBE": 0.35}, "layer 3": {"r²SCAN+rVV10": 0.24, "PBEsol": 0.23, "rev-vdW-DF2": 0.21, "RPBE": 0.21}}, "agreement_on_the_sign": {"layer 1": "all 4 methods agree", "layer 2": "all 4 methods agree", "layer 3": "all 4 methods agree"}, "first_layer's_change_of_the_surface_energy_J_per_m2": {"r²SCAN+rVV10": -2.75, "PBEsol": -2.54, "rev-vdW-DF2": -2.59, "RPBE": -2.74}, "first_layer's_binding_against_free_atoms_eV": {"r²SCAN+rVV10": 7.43, "PBEsol": 7.62, "rev-vdW-DF2": 7.15, "RPBE": 6.18}, "first_layer_buried_under_the_substrate's_top_layer_over_lying_on_it_eV": {"r²SCAN+rVV10": 0.66, "PBEsol": 0.61, "rev-vdW-DF2": 0.64, "RPBE": 0.75}, "free_atom's_unpaired_electrons": {"r²SCAN+rVV10": 2.0, "PBEsol": 2.0, "rev-vdW-DF2": 2.0, "RPBE": 2.0}, "bulk_metal_cohesive_energy_eV": {"r²SCAN+rVV10": 6.11, "PBEsol": 6.41, "rev-vdW-DF2": 5.9, "RPBE": 4.83}, "in_r²SCAN+rVV10": {"surface_cell_ang": [[2.853, 0.0], [1.902, 2.69]], "bulk_metal": "fcc, with a = 3.926 Å", "principal_strains_of_the_layers_percent": {"against its own fcc (111)": [18.7, -3.1], "against bcc (110) at the same volume per atom": [5.7, 5.7]}, "clean_slab": {"work_function_eV": 4.94}, "with 1 layer": {"neighbours_beneath_from_the_first_layer_up": ["1 Ta at 2.66 Å, 1 Ta at 2.67 Å and 1 Ta at 2.78 Å"], "bader_charges_from_the_first_layer_up_e": [-0.62], "Hirshfeld_moments_from_the_first_layer_up_muB": [0.0], "top_layer's_d_band_centre_within_-10_to_8_eV_of_the_Fermi_level_eV": -2.67, "work_function_eV": 4.45, "atoms_ang": ["Ta 0.000 0.000 2.000", "Ta 0.951 1.345 4.329", "Ta 0.002 -0.001 6.642", "Ta 0.952 1.346 8.976", "Ta 0.001 0.002 11.305", "Ta 0.958 1.343 13.641", "Ta 0.025 -0.014 15.962", "Ta 0.988 1.323 18.274", "Pt 2.309 2.406 20.319"]}, "with 2 layers": {"neighbours_beneath_from_the_first_layer_up": ["2 Ta at 2.64 Å and 1 Ta at 3.02 Å, and straight above Ta at a depth of 4.35 Å", "1 Pt at 2.75 Å and 2 Pt at 2.78 Å"], "bader_charges_from_the_first_layer_up_e": [-0.51, -0.12], "Hirshfeld_moments_from_the_first_layer_up_muB": [0.0, 0.0], "top_layer's_d_band_centre_within_-10_to_8_eV_of_the_Fermi_level_eV": -1.85, "work_function_eV": 5.83, "atoms_ang": ["Ta 0.000 0.000 2.000", "Ta 0.951 1.345 4.329", "Ta -0.001 0.001 6.643", "Ta 0.951 1.345 8.975", "Ta 0.002 -0.001 11.308", "Ta 0.951 1.345 13.641", "Ta -0.010 0.008 15.970", "Ta 0.927 1.362 18.257", "Pt 1.776 2.779 20.316", "Pt 3.226 3.769 22.467"]}, "with 3 layers": {"neighbours_beneath_from_the_first_layer_up": ["2 Ta at 2.67 Å and 1 Ta at 2.94 Å", "1 Pt at 2.72 Å, 1 Pt at 2.78 Å and 1 Pt at 2.79 Å", "2 Pt at 2.68 Å and 1 Pt at 2.73 Å"], "bader_charges_from_the_first_layer_up_e": [-0.55, 0.02, -0.06], "Hirshfeld_moments_from_the_first_layer_up_muB": [0.05, 0.22, 0.24], "top_layer's_d_band_centre_within_-10_to_8_eV_of_the_Fermi_level_eV": -2.08, "work_function_eV": 5.67, "atoms_ang": ["Ta 0.000 0.000 2.000", "Ta 0.951 1.345 4.329", "Ta 0.000 0.000 6.642", "Ta 0.953 1.344 8.976", "Ta 0.007 -0.004 11.307", "Ta 0.958 1.340 13.640", "Ta -0.013 0.010 15.965", "Ta 0.904 1.379 18.260", "Pt 1.644 2.872 20.350", "Pt 3.135 3.837 22.497", "Pt 4.511 4.882 24.548"]}, "with the buried layer": {"top_atoms_ang": ["Ta 0.947 1.348 13.640", "Ta -0.022 0.016 15.924", "Pt 0.760 1.481 18.098", "Ta 1.974 2.641 20.231"]}}, "notes_on_the_results": {"doubts": ["The program questioned the state or energy of the free atom in PBEsol (fractionally_occupied_shell) and the free atom in rev-vdW-DF2 (fractionally_occupied_shell)."]}, "run_times": ["r²SCAN+rVV10 relaxation of a bulk metal in the DFT code, 2 runs (1 atoms): 10 to 12 s each on 8 vCPUs (AMD EPYC).", "r²SCAN+rVV10 relaxation of a clean slab (8 atoms): 150 s on 16 vCPUs (AMD EPYC).", "r²SCAN+rVV10 relaxation of whole layers, with the search for lower states, in the DFT code, 10 runs (9 to 11 atoms): 382 to 3,137 s each on 8 vCPUs (AMD EPYC).", "r²SCAN+rVV10 relaxation of whole layers from a shifted start, with no symmetry, in the DFT code, 4 runs (9 to 11 atoms): 99 to 687 s each on 8 vCPUs (AMD EPYC).", "PBEsol relaxation of a bulk metal in the DFT code, 2 runs (1 atoms): 7 to 8 s each on 8 vCPUs (AMD EPYC).", "PBEsol relaxation of a clean slab (8 atoms): 16 s on 16 vCPUs (AMD EPYC).", "PBEsol relaxation of whole layers, with the search for lower states, in the DFT code, 4 runs (9 to 11 atoms): 121 to 457 s each on 8 vCPUs (AMD EPYC).", "PBEsol relaxation of whole layers from a shifted start, with no symmetry, in the DFT code, 4 runs (9 to 11 atoms): 37 to 113 s each on 8 vCPUs (AMD EPYC, Intel Xeon).", "rev-vdW-DF2 relaxation of a bulk metal in the DFT code, 2 runs (1 atoms): 9 to 11 s each on 8 vCPUs (AMD EPYC).", "rev-vdW-DF2 relaxation of a clean slab (8 atoms): 24 s on 16 vCPUs (AMD EPYC).", "rev-vdW-DF2 relaxation of whole layers, with the search for lower states, in the DFT code, 4 runs (9 to 11 atoms): 140 to 255 s each on 8 vCPUs (AMD EPYC).", "rev-vdW-DF2 relaxation of whole layers from a shifted start, with no symmetry, in the DFT code, 4 runs (9 to 11 atoms): 48 to 170 s each on 8 vCPUs (AMD EPYC).", "RPBE relaxation of a bulk metal in the DFT code, 2 runs (1 atoms): 8 to 9 s each on 8 vCPUs (AMD EPYC).", "RPBE relaxation of a clean slab (8 atoms): 25 s on 16 vCPUs (AMD EPYC).", "RPBE relaxation of whole layers, with the search for lower states, in the DFT code, 4 runs (9 to 11 atoms): 119 to 299 s each on 8 vCPUs (AMD EPYC).", "RPBE relaxation of whole layers from a shifted start, with no symmetry, in the DFT code, 4 runs (9 to 11 atoms): 51 to 217 s each on 8 vCPUs (AMD EPYC).", "r²SCAN+rVV10 single point of a clean slab, with the search for lower states, in the DFT code (8 atoms): 246 s on 16 vCPUs (AMD EPYC).", "r²SCAN+rVV10 states of a free atom in the DFT code (1 atoms): 323 s on 8 vCPUs (AMD EPYC).", "PBEsol single point of a clean slab, with the search for lower states, in the DFT code (8 atoms): 59 s on 16 vCPUs (AMD EPYC).", "PBEsol states of a free atom in the DFT code (1 atoms): 16 s on 8 vCPUs (AMD EPYC).", "rev-vdW-DF2 single point of a clean slab, with the search for lower states, in the DFT code (8 atoms): 64 s on 16 vCPUs (AMD EPYC).", "rev-vdW-DF2 states of a free atom in the DFT code (1 atoms): 41 s on 8 vCPUs (AMD EPYC).", "RPBE single point of a clean slab, with the search for lower states, in the DFT code (8 atoms): 56 s on 16 vCPUs (AMD EPYC).", "RPBE states of a free atom in the DFT code (1 atoms): 24 s on 8 vCPUs (AMD EPYC)."]}